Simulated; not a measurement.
{"material": "P6₃/mmc Zr₃Al₃C₅(0001) on Fm-3m Rb₂SnCl₆(111)", "family": "metals on semiconductors and insulators", "design": {"substrate": "Rb2SnCl6", "film": "Zr3Al3C5", "fit": 1}, "method": "One abrupt interface between two stoichiometric slabs in vacuum, at 0 K, with the film strained to the substrate. Indices are on the axes of each space group's standard setting. Each crystal was relaxed beforehand in r²SCAN+rVV10 in VASP. The learned potential PET-MAD ranked its faces and endings, and with D3 chose the arrangement, and but for magnetic metals and some other magnets set the film's thinning and inner displacements and each slab's far face, which DFT holds as they are. r²SCAN+rVV10 in our DFT code (PAW, 480 eV, dipole correction) relaxed up to 6 Å on each side of the interface, and the same atoms of each slab alone, for up to three pairs of endings. The values are those of the pair with the highest work of separation less the cost of its two cuts, which is the potential's less what the bare slabs gain in DFT. Band edges are those of the unstrained bulk crystals in HSE06, plus any spin–orbit shift from r²SCAN in VASP, lined up by the atoms' potentials in each slab's middle, and followed to the interface along any field there.", "check_against_measurements": {"summary": "The barriers were compared with published measurements on 249 pairs, whatever face was measured and with a pair's two barriers related by its measured gap, and were 0.45 eV off for electrons and 0.53 for holes (root mean square), with the largest misses on wide gaps. Their differences between two substrates under one metal beat predicting none, though for electrons only narrowly without the gaps of over 5 eV, but those between two metals on one substrate didn't: they were 0.44 eV off against 0.38, though 70% of those measured at 0.2 eV or more had the right sign. The works were compared with those of 62 pairs, mostly from liquid drops on ceramics or glass and then raised by 28% (the median by which the solid metals' calculated surface energies exceed their liquids' measured surface tensions), and were 0.76 J/m² too high on average, most of all on nitrides, SiC and diamond, and their differences were worse than predicting none (1.04 against 0.54 J/m²). The dipole is unchecked. Where two metals' barriers were calculated to differ by 0.65 eV or more, the measured difference was typically a third of that, so a ranking of metals is the calculation's, and may not hold in real contacts. The 25 electron barriers that were calculated at 0.6 eV or less, with 1.5 eV or more for holes, were 0.5 eV too low on average. About a fifth of the library was added after this comparison: most of its magnets, ordered alloys and semimetals, every crystal of over 24 atoms, and those with Pr, Nd or a noble gas. Eleven electron barriers with those metals, seven of them Cr's, were then 0.77 eV off, or 0.43 without Cr on BN, which was 2.2 eV too low. Three more were stopped unfinished.", "properties": {"electron barrier": {"bar": "missed, with an error in a change of substrate of 0.63 eV, against a bar of 0.40 and 1.31 for predicting no change", "least_change_taken_as_resolved": "0.65 eV"}, "hole barrier": {"bar": "missed, with an error in a change of substrate of 0.80 eV, against a bar of 0.40 and 1.71 for predicting no change", "least_change_taken_as_resolved": "0.8 eV"}}, "failed": {"a barrier's change between two metals on one substrate": "an error of 0.44 eV, against a bar of 0.40 and 0.38 for predicting no change", "work of separation": "an error in a change of 1.04 J/m², against a bar of 0.45 and 0.54 for predicting no change"}}, "known_limit": "Against measurements of liquid metals on crystals with a gap, this method's works of separation did worse than predicting no change. They are those of ideal, clean faces, and can be many times the measured ones, above all on diamond, SiC and nitrides. Our DFT code often warns that a k-mesh, which is shifted off Γ, lacks the crystal's symmetry. For 107 bulk crystals with that warning, the HSE06 gaps were within 0.1 eV of VASP's. Its effect on the slabs is untested.", "warnings": ["Nothing tests how far the two crystals would react in time, or whether this interface could be grown. Other faces, endings or oxygen contents can give very different values."], "caution": "Some of these results are doubtful; see the notes after them.", "substrate": {"formula": "Rb2SnCl6", "space_group": "Fm-3m", "lattice_lengths_A": [10.023, 10.023, 10.023], "face": "(111)", "cells_in_the_ending": 1, "outer_planes_before_relaxing": "RbCl₃, Sn at 1.4 Å, RbCl₃ at 2.9 Å", "on_the_relaxed_bare_face": "each element's outermost atom lies at a depth of 0.0 Å for Cl, 0.2 Å for Rb and 1.4 Å for Sn", "hse06_gap_eV": 3.78, "r2scan_rvv10_gap_without_spin_orbit_coupling_eV": 2.93, "spin_orbit_coupling_included": true, "bare_ionisation_energy_eV": 7.71, "bare_electron_affinity_eV": 3.94}, "film": {"formula": "Zr3Al3C5", "space_group": "P6_3/mmc", "lattice_lengths_A": [3.344, 3.344, 27.586], "face": "(0001)", "cells_in_the_ending": 1, "outer_planes_before_relaxing": "Al, C at 0.7 Å, Zr at 2.3 Å", "on_the_relaxed_bare_face": "each element's outermost atom lies at a depth of 0.0 Å for Al, 0.5 Å for C and 2.2 Å for Zr", "note": "The lattice lengths are the unstrained crystal's, and the bare levels the strained film's.", "bare_work_function_eV": 2.78}, "fit": "13 cells of Zr₃Al₃C₅(0001) on 3 of Rb₂SnCl₆(111), with [7-5-20] along [1-21], in 130.5 Å² and 251 atoms; the film is strained by +1.8% and +1.8% in the plane and −0.9% along its normal", "values": {"electron_barrier_eV": -0.16, "hole_barrier_eV": 3.93, "work_of_separation_J_per_m2": 1.78, "shortest_distance_across_A": 2.17, "interface_dipole_eV": -1.0}, "standard_errors": {"electron_barrier_eV": 0.2, "hole_barrier_eV": 0.2, "interface_dipole_eV": 0.2}, "definitions": {"electron_barrier_eV": "The substrate's conduction edge less the Fermi level.", "hole_barrier_eV": "The Fermi level less the substrate's valence edge.", "work_of_separation_J_per_m2": "The energy to part the interface into two relaxed slabs, with the film still strained.", "shortest_distance_across_A": "The shortest distance between an atom of the substrate and one of the film.", "interface_dipole_eV": "How far joining raises the film's levels against the substrate's, from where a common vacuum level puts them.", "standard_errors": "Rough allowances for tied endings, a field in a slab, charge in r²SCAN's bands or a semimetal's gap on the k-mesh. They aren't statistical, and leave out the method's own error."}, "search": ["the learned potential PET-MAD, with D3's dispersion, relaxed 32 placings of 2 pairs of endings, and has a work of separation of 1.75 J/m² for this one", "Rb₂SnCl₆ ends, before relaxing and in one cell of its face, in RbCl₃, Sn at 1.4 Å, RbCl₃ at 2.9 Å", "Zr₃Al₃C₅ ends, before relaxing and in one cell of its face, in Al, C at 0.7 Å, Zr at 2.3 Å"], "other_endings": ["in the same DFT with Zr₃Al₃C₅ ending in AlC, Al at 2.0 Å, C at 2.7 Å, which ranks 1.46 J/m² behind: electron barrier 0.32 eV, hole barrier 3.45 eV, dipole +0.39 eV and work of separation 0.29 J/m², with a bare work function of 4.65 eV for Zr₃Al₃C₅ and Al–Cl nearest across (its joined cell's furthest atom, of Al, moved 0.38 Å; less sure, for charge in r²SCAN's own bands)"], "bonding": "shortest distance across 2.17 Å (Al–Cl, the film's atom first); contacts within 1.17 times their covalent radii and 0.7 Å of both atoms' shortest: Al–Cl 6.9 per nm² at 2.17–2.24 Å, Al–Rb 2.3 per nm² at 3.87 Å", "structure": {"cell_A": [[0.0, 12.275, 0.0], [-10.631, -6.138, 0.0], [0.0, 0.0, 50.4]], "symbols": "Rb Cl Cl Cl Sn Cl Cl Cl Rb Rb Cl Cl Cl Sn Cl Cl Cl Rb Rb Cl Cl Cl Sn Cl Cl Cl Rb Rb Cl Cl Cl Sn Cl Cl Cl Rb Rb Cl Cl Cl Sn Cl Cl Cl Rb Rb Cl Cl Cl Sn Cl Cl Cl Rb Rb Cl Cl Cl Sn Cl Cl Cl Rb Rb Cl Cl Cl Sn Cl Cl Cl Rb Rb Cl Cl Cl Sn Cl Cl Cl Rb Rb Cl Cl Cl Sn Cl Cl Cl Rb Rb Cl Cl Cl Sn Cl Cl Cl Rb Rb Cl Cl Cl Sn Cl Cl Cl Rb Al C Al C Zr C Zr C Zr C Al Al C Al C Zr C Zr C Zr C Al Al C Al C Zr C Zr C Zr C Al Al C Al C Zr C Zr C Zr C Al Al C Al C Zr C Zr C Zr C Al Al C Al C Zr C Zr C Zr C Al Al C Al C Zr C Zr C Zr C Al Al C Al C Zr C Zr C Zr C Al Al C Al C Zr C Zr C Zr C Al Al C Al C Zr C Zr C Zr C Al Al C Al C Zr C Zr C Zr C Al Al C Al C Zr C Zr C Zr C Al Al C Al C Zr C Zr C Zr C Al", "substrate_atoms": 108, "positions_from_the_learned_potential_A": [[-7.09, 4.09, 7.44], [-1.74, 1.0, 7.28], [-3.54, 4.13, 7.27], [-5.35, 1.01, 7.27], [-7.09, -0.0, 8.65], [-8.91, 5.15, 10.1], [-7.09, 1.98, 10.1], [-5.26, 5.14, 10.1], [-3.54, 2.05, 10.17], [-7.09, 0.0, 13.05], [-5.27, 3.04, 13.08], [-3.54, 0.05, 13.08], [-1.82, 3.04, 13.08], [-3.54, 2.05, 14.49], [-1.82, 1.05, 15.9], [-3.54, 4.04, 15.9], [-5.27, 1.05, 15.9], [-7.09, 4.09, 15.94], [-3.54, 2.05, 18.83], [-8.81, 5.09, 18.87], [-7.09, 2.1, 18.87], [-5.36, 5.09, 18.87], [-7.09, 4.09, 20.28], [-5.36, 3.09, 21.69], [-7.09, 6.09, 21.69], [-8.81, 3.09, 21.69], [-7.09, 0.0, 21.73], [-7.23, 4.19, 24.39], [-1.85, 1.08, 24.97], [-3.74, 4.15, 24.98], [-5.37, 1.08, 24.69], [-7.12, 0.01, 26.11], [-10.08, 4.25, 29.03], [-7.47, 2.06, 28.96], [-6.5, 5.48, 28.96], [-4.09, 2.16, 27.48], [-0.0, 4.09, 7.44], [-5.29, 7.14, 7.28], [-7.09, -2.01, 7.27], [-8.89, -5.13, 7.27], [-10.63, 6.14, 8.65], [-1.83, 5.15, 10.1], [-0.0, 1.98, 10.1], [-8.8, -0.99, 10.1], [-7.09, -4.09, 10.17], [0.0, 0.0, 13.05], [-8.81, -3.09, 13.08], [-7.09, 6.19, 13.08], [-5.36, 9.18, 13.08], [-7.09, -4.09, 14.49], [-5.36, 7.19, 15.9], [-7.09, -2.1, 15.9], [-8.81, 7.19, 15.9], [-10.63, -2.05, 15.94], [-7.09, -4.09, 18.83], [-1.73, 5.09, 18.87], [0.0, 2.1, 18.87], [-8.9, -1.05, 18.87], [0.0, 4.09, 20.28], [-8.9, -3.04, 21.69], [0.0, 6.09, 21.69], [-1.73, 3.09, 21.69], [0.0, 0.0, 21.73], [-0.03, 3.97, 24.39], [-5.24, 7.29, 25.0], [-7.07, -2.03, 24.68], [-8.85, -5.08, 24.97], [-0.04, 0.02, 26.41], [-1.56, 4.01, 28.96], [-9.35, -4.61, 29.03], [-8.74, -1.26, 28.96], [-6.83, -3.69, 27.47], [-3.54, -2.05, 7.44], [-8.83, 1.0, 7.28], [-0.0, 10.27, 7.27], [-1.81, 7.15, 7.27], [-3.54, 6.14, 8.65], [-5.37, -0.99, 10.1], [-3.55, 8.12, 10.1], [-1.72, 11.28, 10.1], [-10.63, 2.05, 10.17], [-3.54, 6.14, 13.05], [-1.73, 9.18, 13.08], [-10.63, 0.05, 13.08], [-8.9, 3.04, 13.08], [-10.63, 2.05, 14.49], [-8.9, 1.05, 15.9], [-10.63, 4.04, 15.9], [-1.73, 7.19, 15.9], [-3.54, 10.23, 15.94], [-10.63, 2.05, 18.83], [-5.27, -1.05, 18.87], [-3.54, 8.23, 18.87], [-1.82, 11.23, 18.87], [-3.54, 10.23, 20.28], [-1.82, 9.23, 21.69], [-3.54, -0.05, 21.69], [-5.27, 9.23, 21.69], [-3.54, 6.14, 21.73], [-3.44, -1.98, 24.39], [-8.92, 1.0, 24.69], [-0.05, 10.2, 24.95], [-1.77, 7.02, 24.97], [-3.57, 6.16, 26.45], [-5.23, -0.71, 28.97], [-2.76, 9.01, 28.96], [-2.02, 0.45, 29.02], [-10.5, 1.61, 27.46], [-4.15, 8.06, 43.13], [-2.24, 7.59, 42.95], [-2.25, 7.58, 40.98], [-4.16, 8.06, 40.12], [-3.61, 6.17, 38.7], [-2.25, 7.59, 37.46], [-4.16, 8.06, 36.09], [-3.61, 6.17, 34.71], [-2.24, 7.61, 33.5], [-4.18, 8.04, 31.85], [-3.61, 6.17, 31.35], [-0.88, 9.01, 43.13], [-9.6, 2.4, 42.95], [-9.61, 2.39, 40.98], [-0.89, 9.0, 40.12], [-0.34, 7.11, 38.7], [-9.61, 2.39, 37.46], [-0.88, 9.01, 36.08], [-0.33, 7.12, 34.7], [-9.59, 2.42, 33.46], [-0.88, 9.0, 31.89], [-0.34, 7.13, 31.35], [-1.7, 5.7, 43.13], [-10.42, -0.91, 42.95], [-10.43, -0.91, 40.98], [-1.7, 5.7, 40.12], [-1.16, 3.81, 38.7], [-10.43, -0.91, 37.46], [-1.7, 5.7, 36.09], [-1.15, 3.81, 34.7], [-10.42, -0.94, 33.45], [-1.71, 5.74, 31.85], [-1.19, 3.83, 31.14], [-8.24, 3.81, 43.13], [-6.33, 3.34, 42.95], [-6.34, 3.34, 40.98], [-8.25, 3.81, 40.12], [-7.7, 1.92, 38.7], [-6.34, 3.34, 37.46], [-8.24, 3.82, 36.08], [-7.69, 1.92, 34.68], [-6.36, 3.34, 33.46], [-8.21, 3.84, 31.89], [-7.68, 1.96, 31.14], [-9.06, 0.51, 43.13], [-7.15, 0.04, 42.95], [-7.16, 0.03, 40.98], [-9.06, 0.5, 40.12], [-8.52, -1.38, 38.7], [-7.16, 0.03, 37.46], [-9.06, 0.51, 36.07], [-8.52, -1.37, 34.68], [-7.16, 0.03, 33.41], [-9.06, 0.53, 31.85], [-8.55, -1.38, 31.14], [-9.88, -2.8, 43.13], [-7.97, -3.27, 42.95], [-7.97, -3.27, 40.98], [-9.88, -2.8, 40.12], [-9.34, -4.69, 38.7], [-7.97, -3.27, 37.46], [-9.89, -2.8, 36.08], [-9.34, -4.69, 34.69], [-8.01, -3.26, 33.46], [-9.91, -2.78, 31.89], [-9.35, -4.67, 31.18], [-4.97, 4.76, 43.13], [-3.06, 4.28, 42.95], [-3.07, 4.28, 40.98], [-4.98, 4.75, 40.12], [-4.43, 2.87, 38.7], [-3.07, 4.28, 37.46], [-4.97, 4.75, 36.09], [-4.43, 2.86, 34.7], [-3.05, 4.27, 33.5], [-4.94, 4.74, 31.85], [-4.41, 2.86, 31.36], [-5.79, 1.45, 43.13], [-3.88, 0.98, 42.95], [-3.89, 0.98, 40.98], [-5.79, 1.45, 40.12], [-5.25, -0.44, 38.7], [-3.88, 0.98, 37.46], [-5.79, 1.45, 36.07], [-5.25, -0.44, 34.68], [-3.87, 0.94, 33.46], [-5.77, 1.44, 31.86], [-5.23, -0.47, 31.14], [-6.61, -1.85, 43.13], [-4.7, -2.32, 42.95], [-4.7, -2.33, 40.98], [-6.61, -1.86, 40.12], [-6.07, 8.53, 38.7], [-4.7, -2.33, 37.46], [-6.61, -1.85, 36.07], [-6.07, 8.53, 34.7], [-4.68, -2.31, 33.46], [-6.63, -1.87, 31.86], [-6.07, 8.53, 31.36], [-7.42, 7.12, 43.13], [-5.52, 6.65, 42.95], [-5.52, 6.64, 40.98], [-7.43, 7.11, 40.12], [-6.88, 5.23, 38.7], [-5.52, 6.64, 37.46], [-7.43, 7.12, 36.08], [-6.89, 5.22, 34.7], [-5.54, 6.64, 33.5], [-7.42, 7.13, 31.89], [-6.85, 5.25, 31.14], [-2.52, 2.4, 43.13], [-0.61, 1.92, 42.95], [-0.61, 1.92, 40.98], [-2.52, 2.39, 40.12], [-1.98, 0.5, 38.7], [-0.61, 1.92, 37.46], [-2.52, 2.39, 36.08], [-1.97, 0.5, 34.69], [-0.61, 1.92, 33.42], [-2.53, 2.4, 31.89], [-1.98, 0.49, 31.18], [-3.34, -0.91, 43.13], [-1.43, 10.89, 42.95], [-1.43, 10.89, 40.98], [-3.34, -0.91, 40.12], [-2.79, 9.47, 38.7], [-1.43, 10.89, 37.46], [-3.33, -0.91, 36.08], [-2.79, 9.48, 34.7], [-1.43, 10.89, 33.42], [-3.33, -0.95, 31.9], [-2.78, 9.44, 31.14], [-0.06, 0.04, 43.13], [-8.79, 5.7, 42.95], [-8.79, 5.7, 40.98], [-0.07, 0.03, 40.12], [-10.15, 4.28, 38.7], [-8.79, 5.7, 37.46], [-0.07, 0.03, 36.07], [-10.15, 4.29, 34.69], [-8.8, 5.7, 33.42], [-0.07, 0.04, 31.92], [-10.13, 4.29, 31.18]], "relaxed_positions_A": [[-7.09, 4.09, 7.44], [-1.74, 1.0, 7.28], [-3.54, 4.13, 7.27], [-5.35, 1.01, 7.27], [-7.09, -0.0, 8.65], [-8.91, 5.15, 10.1], [-7.09, 1.98, 10.1], [-5.26, 5.14, 10.1], [-3.54, 2.05, 10.17], [-7.09, 0.0, 13.05], [-5.27, 3.04, 13.08], [-3.54, 0.05, 13.08], [-1.82, 3.04, 13.08], [-3.54, 2.05, 14.49], [-1.82, 1.05, 15.9], [-3.54, 4.04, 15.9], [-5.27, 1.05, 15.9], [-7.09, 4.09, 15.94], [-3.54, 2.05, 18.83], [-8.81, 5.09, 18.87], [-7.09, 2.1, 18.87], [-5.36, 5.09, 18.87], [-7.09, 4.09, 20.28], [-5.36, 3.09, 21.69], [-7.09, 6.09, 21.69], [-8.81, 3.09, 21.69], [-7.09, 0.0, 21.73], [-7.24, 4.18, 24.43], [-1.84, 1.09, 24.98], [-3.77, 4.16, 24.97], [-5.38, 1.09, 24.69], [-7.12, 0.02, 26.14], [-10.07, 4.24, 28.98], [-7.45, 2.07, 28.91], [-6.44, 5.48, 28.92], [-4.13, 2.2, 27.52], [-0.0, 4.09, 7.44], [-5.29, 7.14, 7.28], [-7.09, -2.01, 7.27], [-8.89, -5.13, 7.27], [-10.63, 6.14, 8.65], [-1.83, 5.15, 10.1], [-0.0, 1.98, 10.1], [-8.8, -0.99, 10.1], [-7.09, -4.09, 10.17], [0.0, 0.0, 13.05], [-8.81, -3.09, 13.08], [-7.09, 6.19, 13.08], [-5.36, 9.18, 13.08], [-7.09, -4.09, 14.49], [-5.36, 7.19, 15.9], [-7.09, -2.1, 15.9], [-8.81, 7.19, 15.9], [-10.63, -2.05, 15.94], [-7.09, -4.09, 18.83], [-1.73, 5.09, 18.87], [0.0, 2.1, 18.87], [-8.9, -1.05, 18.87], [0.0, 4.09, 20.28], [-8.9, -3.04, 21.69], [0.0, 6.09, 21.69], [-1.73, 3.09, 21.69], [0.0, 0.0, 21.73], [-0.02, 3.96, 24.42], [-5.22, 7.32, 24.98], [-7.06, -2.02, 24.69], [-8.84, -5.08, 24.98], [-0.04, 0.02, 26.45], [-1.59, 4.05, 28.92], [-9.33, -4.6, 28.98], [-8.75, -1.25, 28.91], [-6.76, -3.67, 27.52], [-3.54, -2.05, 7.44], [-8.83, 1.0, 7.28], [-0.0, 10.27, 7.27], [-1.81, 7.15, 7.27], [-3.54, 6.14, 8.65], [-5.37, -0.99, 10.1], [-3.55, 8.12, 10.1], [-1.72, 11.28, 10.1], [-10.63, 2.05, 10.17], [-3.54, 6.14, 13.05], [-1.73, 9.18, 13.08], [-10.63, 0.05, 13.08], [-8.9, 3.04, 13.08], [-10.63, 2.05, 14.49], [-8.9, 1.05, 15.9], [-10.63, 4.04, 15.9], [-1.73, 7.19, 15.9], [-3.54, 10.23, 15.94], [-10.63, 2.05, 18.83], [-5.27, -1.05, 18.87], [-3.54, 8.23, 18.87], [-1.82, 11.23, 18.87], [-3.54, 10.23, 20.28], [-1.82, 9.23, 21.69], [-3.54, -0.05, 21.69], [-5.27, 9.23, 21.69], [-3.54, 6.14, 21.73], [-3.44, -1.96, 24.43], [-8.92, 0.99, 24.69], [-0.05, 10.2, 24.97], [-1.76, 6.99, 24.96], [-3.58, 6.16, 26.44], [-5.23, -0.72, 28.92], [-2.78, 8.97, 28.92], [-2.03, 0.45, 28.98], [-10.52, 1.54, 27.52], [-4.15, 8.06, 43.09], [-2.24, 7.59, 42.91], [-2.25, 7.58, 40.95], [-4.15, 8.06, 40.08], [-3.61, 6.17, 38.66], [-2.25, 7.59, 37.43], [-4.15, 8.06, 36.05], [-3.61, 6.17, 34.68], [-2.24, 7.6, 33.47], [-4.18, 8.04, 31.84], [-3.61, 6.17, 31.31], [-0.88, 9.0, 43.09], [-9.6, 2.4, 42.91], [-9.61, 2.39, 40.95], [-0.88, 9.0, 40.08], [-0.34, 7.11, 38.66], [-9.6, 2.39, 37.43], [-0.87, 9.01, 36.05], [-0.33, 7.12, 34.67], [-9.58, 2.42, 33.43], [-0.88, 9.0, 31.87], [-0.34, 7.13, 31.33], [-1.7, 5.7, 43.09], [-10.42, -0.91, 42.91], [-10.42, -0.91, 40.95], [-1.7, 5.7, 40.08], [-1.15, 3.81, 38.66], [-10.42, -0.91, 37.43], [-1.69, 5.7, 36.05], [-1.15, 3.81, 34.67], [-10.42, -0.94, 33.42], [-1.71, 5.73, 31.84], [-1.19, 3.82, 31.11], [-8.24, 3.81, 43.09], [-6.33, 3.34, 42.91], [-6.33, 3.33, 40.95], [-8.24, 3.81, 40.08], [-7.7, 1.92, 38.66], [-6.33, 3.34, 37.43], [-8.24, 3.81, 36.05], [-7.69, 1.92, 34.65], [-6.36, 3.34, 33.42], [-8.21, 3.83, 31.87], [-7.68, 1.96, 31.11], [-9.06, 0.51, 43.09], [-7.15, 0.03, 42.91], [-7.15, 0.03, 40.95], [-9.06, 0.5, 40.08], [-8.51, -1.39, 38.66], [-7.15, 0.03, 37.43], [-9.05, 0.51, 36.04], [-8.52, -1.38, 34.65], [-7.15, 0.03, 33.36], [-9.06, 0.53, 31.83], [-8.56, -1.38, 31.11], [-9.87, -2.8, 43.09], [-7.96, -3.27, 42.91], [-7.97, -3.28, 40.95], [-9.88, -2.8, 40.08], [-9.33, -4.69, 38.66], [-7.97, -3.27, 37.43], [-9.88, -2.8, 36.05], [-9.34, -4.69, 34.66], [-8.0, -3.27, 33.43], [-9.91, -2.78, 31.87], [-9.35, -4.67, 31.15], [-4.97, 4.76, 43.09], [-3.06, 4.28, 42.91], [-3.06, 4.28, 40.95], [-4.97, 4.75, 40.08], [-4.43, 2.86, 38.66], [-3.06, 4.28, 37.43], [-4.97, 4.75, 36.05], [-4.42, 2.86, 34.67], [-3.05, 4.26, 33.47], [-4.94, 4.75, 31.84], [-4.41, 2.86, 31.33], [-5.78, 1.45, 43.09], [-3.88, 0.98, 42.91], [-3.88, 0.97, 40.95], [-5.79, 1.45, 40.08], [-5.24, -0.44, 38.66], [-3.88, 0.98, 37.43], [-5.79, 1.45, 36.04], [-5.25, -0.45, 34.65], [-3.87, 0.94, 33.43], [-5.77, 1.44, 31.84], [-5.22, -0.48, 31.11], [-6.6, -1.85, 43.09], [-4.69, -2.33, 42.91], [-4.7, -2.33, 40.95], [-6.61, -1.86, 40.08], [-6.06, 8.53, 38.66], [-4.7, -2.33, 37.43], [-6.61, -1.85, 36.04], [-6.07, 8.53, 34.67], [-4.68, -2.31, 33.42], [-6.63, -1.87, 31.83], [-6.08, 8.52, 31.33], [-7.42, 7.12, 43.09], [-5.51, 6.64, 42.91], [-5.52, 6.64, 40.95], [-7.42, 7.11, 40.08], [-6.88, 5.22, 38.66], [-5.52, 6.64, 37.43], [-7.43, 7.12, 36.05], [-6.88, 5.22, 34.67], [-5.53, 6.64, 33.47], [-7.42, 7.13, 31.87], [-6.85, 5.25, 31.11], [-2.51, 2.4, 43.09], [-0.61, 1.92, 42.91], [-0.61, 1.92, 40.95], [-2.52, 2.39, 40.08], [-1.97, 0.5, 38.66], [-0.61, 1.92, 37.43], [-2.51, 2.38, 36.05], [-1.97, 0.5, 34.66], [-0.61, 1.91, 33.39], [-2.53, 2.39, 31.87], [-1.98, 0.48, 31.15], [-3.33, -0.91, 43.09], [-1.42, 10.89, 42.91], [-1.43, 10.89, 40.95], [-3.34, -0.91, 40.08], [-2.79, 9.47, 38.66], [-1.43, 10.89, 37.43], [-3.33, -0.91, 36.05], [-2.79, 9.48, 34.67], [-1.42, 10.9, 33.39], [-3.33, -0.95, 31.88], [-2.78, 9.44, 31.11], [-0.06, 0.03, 43.09], [-8.78, 5.7, 42.91], [-8.79, 5.7, 40.95], [-0.07, 0.03, 40.08], [-10.15, 4.28, 38.66], [-8.79, 5.7, 37.43], [-0.06, 0.03, 36.04], [-10.14, 4.29, 34.66], [-8.79, 5.7, 33.39], [-0.06, 0.03, 31.9], [-10.13, 4.29, 31.15]], "largest_force_eV_per_A": 0.019}, "notes_on_the_results": {"warnings": ["The Fermi level has reached r²SCAN's own conduction band, whose carriers hold it back, so the barriers are less sure. The edges are read just behind the relaxed atoms.", "A negative barrier's size isn't reliable, since the edges were corrected after the charge had settled, and the k-mesh misses the band's extremum. It means that there is little or no barrier, and that the other is about the gap.", "Zr₃Al₃C₅ has few states at its Fermi level, which its faces, strain or doping can therefore move, and it's calculated without spin–orbit coupling.", "The joined cell has rearranged, moving an atom of Cl in Rb₂SnCl₆ by 2.1 Å, and another search could end elsewhere.", "The crystals have begun to react or mix, and the values include that. These atoms have lost at least half of their shortest bonds to their own crystal, and are bonded to the other: 9 Cl of Rb₂SnCl₆ (from Sn to Al)."]}, "run_times": ["structure search with the learned potential PET-MAD and D3 (251 atoms): 608 s on 16 vCPUs (Intel Xeon).", "r²SCAN+rVV10 potentials and edges of a bulk crystal in our DFT code (9 atoms): 10 s on 16 vCPUs (AMD EPYC).", "HSE06 band edges of a bulk crystal in our DFT code (9 atoms): 7 s on 16 vCPUs (AMD EPYC).", "r²SCAN+rVV10 relaxation of a slab in our DFT code, 5 runs (108 to 251 atoms): 79 to 2,380 s each on 16 vCPUs (AMD EPYC).", "r²SCAN+rVV10 single point of a slab in our DFT code, 2 runs (251 atoms): 485 to 838 s each on 60 vCPUs (AMD EPYC, Intel Xeon).", "r²SCAN+rVV10 single point of a slab in our DFT code, 3 runs (108 to 143 atoms): 173 to 249 s each on 16 vCPUs (Intel Xeon)."]}